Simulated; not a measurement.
{"material": "Pa-3 MgSe₂(110) on F-43m ZnS(110)", "family": "junctions of semiconductors and insulators", "design": {"substrate": "ZnS", "film": "MgSe2", "fit": 1}, "method": "One abrupt interface between two stoichiometric slabs in vacuum, at 0 K, with the film strained to the substrate. Each crystal was relaxed beforehand in r²SCAN+rVV10 in VASP. The learned potential PET-MAD ranked its faces and endings, and with D3 chose the arrangement, and but for a ferromagnet set the film's thinning and inner displacements and each slab's far face, which DFT holds as they are. r²SCAN+rVV10 in our DFT code (PAW, 480 eV, dipole correction) relaxed up to 6 Å on each side of the interface, and the same atoms of each slab alone, for up to three pairs of endings. The values are those of the pair with the highest work of separation less what its two cuts cost in the potential. Band edges are those of the unstrained bulk crystals in HSE06, plus any spin–orbit shift from r²SCAN in VASP, lined up by the atoms' potentials in each slab's middle, and followed to the interface along any field there.", "check_against_measurements": {"summary": "The valence offsets were compared with published measurements on 103 pairs, whatever face was measured, and the conduction offsets on 40, many of them derived from measured gaps. They were 0.91 and 0.93 eV off (root mean square). Half of the valence offsets were within 0.38 eV, but 19 missed by over 1 eV, and the worst by 3.9 eV. Sorted afterwards, those with a face that is said to be made neutral by a partly filled plane, or with a warning of a field, did no better than predicting no change, and those with a gap of over 6 eV were about 1.2 eV off. The work and the dipole are unchecked. About a fifth of the library was added after this comparison: most of its magnets, ordered alloys and semimetals, every crystal of over 24 atoms, and those with Pr, Nd or a noble gas.", "properties": {"valence offset": {"bar": "missed, with a mean error in a change of 0.92 eV, against a bar of 0.35 and 1.76 for predicting no change", "least_change_taken_as_resolved": "0.95 eV"}, "conduction offset": {"bar": "missed, with a mean error in a change of 0.70 eV, against a bar of 0.35 and 1.42 for predicting no change", "least_change_taken_as_resolved": "0.95 eV"}}}, "known_limit": "Our DFT code often warns that a k-mesh, which is shifted off Γ, lacks the crystal's symmetry. For 107 bulk crystals with that warning, the HSE06 gaps were within 0.1 eV of VASP's. Its effect on the slabs is untested.", "warnings": ["Nothing tests whether the two crystals would react, or whether this interface could be grown. Other faces, endings or oxygen contents can give very different values."], "substrate": {"formula": "ZnS", "space_group": "F-43m", "lattice_lengths_A": [5.37, 5.37, 5.37], "face": "(110)", "cells_in_the_ending": 1, "outer_planes_before_relaxing": "ZnS, ZnS at 1.9 Å", "hse06_gap_eV": 3.4, "spin_orbit_coupling_included": true, "bare_ionisation_energy_eV": 6.79, "bare_electron_affinity_eV": 3.39}, "film": {"formula": "MgSe2", "space_group": "Pa-3", "lattice_lengths_A": [6.441, 6.441, 6.441], "face": "(110)", "cells_in_the_ending": 1, "outer_planes_before_relaxing": "Se, Mg₂Se₂ at 1.0 Å, Se at 1.9 Å, Se at 2.3 Å", "hse06_gap_eV": 2.67, "spin_orbit_coupling_included": true, "bare_ionisation_energy_eV": 6.12, "bare_electron_affinity_eV": 3.46}, "fit": "1 cell of MgSe₂(110) on 3 of ZnS(110), with [001] along [1-1-2], in 61.2 Å² and 108 atoms; the film is strained by +2.1% and +2.1% in the plane and −1.1% along its normal", "values": {"valence_offset_eV": 0.57, "conduction_offset_eV": -0.17, "work_of_separation_J_per_m2": 0.63, "shortest_distance_across_A": 2.41, "interface_dipole_eV": -0.1, "alignment": "straddling (type I), with the lower conduction edge in MgSe₂ and the higher valence edge in MgSe₂"}, "standard_errors": {}, "definitions": {"valence_offset_eV": "The film's valence edge less the substrate's.", "conduction_offset_eV": "The film's conduction edge less the substrate's.", "work_of_separation_J_per_m2": "The energy to part the interface into two relaxed slabs, with the film still strained.", "shortest_distance_across_A": "The shortest distance between an atom of the substrate and one of the film.", "interface_dipole_eV": "How far joining raises the film's levels against the substrate's, from where a common vacuum level puts them."}, "search": ["the learned potential PET-MAD, with D3's dispersion, relaxed 32 placings, and has a work of separation of 0.64 J/m² for this one", "ZnS ends, before relaxing and in one cell of its face, in ZnS, ZnS at 1.9 Å", "MgSe₂ ends, before relaxing and in one cell of its face, in Se, Mg₂Se₂ at 1.0 Å, Se at 1.9 Å, Se at 2.3 Å"], "other_endings": [], "bonding": "shortest distance across 2.41 Å (Se–Zn, the film's atom first); contacts within 1.17 times their covalent radii and 0.7 Å of both atoms' shortest: Se–Zn 3.3 per nm² at 2.41–2.67 Å, Mg–S 3.3 per nm² at 2.57–2.68 Å", "structure": {"cell_A": [[3.798, 5.37, 0.0], [-7.595, 5.37, 0.0], [0.0, 0.0, 50.4]], "symbols": "Zn S Zn S Zn S Zn S Zn S Zn S Zn S Zn S Zn S Zn S Zn S Zn S Zn S Zn S Zn S Zn S Zn S Zn S Zn S Zn S Zn S Zn S Zn S Zn S Zn S Zn S Zn S Zn S Zn S Zn S Se Mg Mg Se Se Se Se Mg Mg Se Se Se Se Mg Mg Se Se Se Se Mg Mg Se Se Se Se Mg Mg Se Se Se Se Mg Mg Se Se Se Se Mg Mg Se Se Se Se Mg Mg Se Se Se", "substrate_atoms": 60, "positions_from_the_learned_potential_A": [[-1.9, 8.44, 7.53], [-3.8, 4.12, 6.96], [-3.8, 5.37, 8.9], [-1.9, 6.71, 9.01], [-1.9, 8.07, 10.91], [-3.8, 9.42, 10.86], [-3.8, 5.37, 12.78], [-1.9, 6.71, 12.78], [-1.9, 8.06, 14.68], [-3.8, 4.03, 14.68], [-3.8, 5.37, 16.58], [-1.9, 6.71, 16.58], [-1.9, 8.06, 18.48], [-3.8, 9.4, 18.48], [-3.77, 5.38, 20.36], [-1.89, 6.74, 20.41], [-1.84, 8.08, 22.35], [-3.72, 9.45, 22.25], [-3.82, 5.62, 23.96], [-1.82, 6.8, 24.32], [1.9, 3.07, 7.53], [-3.8, 9.49, 6.96], [-3.8, 10.74, 8.9], [-5.7, 6.71, 9.01], [1.9, 2.7, 10.91], [0.0, 4.05, 10.86], [-3.8, 10.74, 12.78], [-5.7, 6.71, 12.78], [1.9, 2.69, 14.68], [-3.8, 9.4, 14.68], [0.0, 0.0, 16.58], [-5.7, 6.71, 16.58], [-5.7, 8.06, 18.48], [0.0, 4.03, 18.48], [-7.57, 5.4, 20.34], [-5.67, 6.73, 20.34], [1.94, 2.78, 22.19], [-0.09, 3.95, 22.26], [0.13, 0.44, 23.75], [-5.61, 6.98, 24.1], [-1.9, 3.07, 7.53], [-0.0, 4.12, 6.96], [0.0, 5.37, 8.9], [-1.9, 1.34, 9.01], [-1.9, 2.7, 10.91], [-3.8, 4.05, 10.86], [-0.0, 5.37, 12.78], [1.9, 6.71, 12.78], [-1.9, 2.69, 14.68], [-0.0, 4.03, 14.68], [-0.0, 5.37, 16.58], [1.9, 6.71, 16.58], [-1.9, 2.69, 18.48], [-3.8, 4.03, 18.48], [-0.04, 5.35, 20.39], [1.88, 6.69, 20.41], [-1.97, 2.56, 22.39], [-3.75, 4.04, 22.27], [-0.11, 5.19, 24.18], [1.82, 6.51, 24.32], [-4.34, 8.65, 43.44], [-1.69, 4.1, 42.0], [-5.6, 6.8, 42.1], [-1.11, 6.68, 42.48], [1.3, 6.9, 42.44], [-3.36, 9.89, 41.62], [0.59, 3.29, 41.09], [-1.84, 8.06, 40.27], [2.02, 5.53, 40.23], [-3.43, 4.26, 40.11], [-4.08, 6.55, 40.04], [-0.33, 2.2, 39.14], [-0.32, 6.22, 38.91], [-5.64, 6.77, 37.91], [-1.84, 4.09, 37.9], [2.66, 4.07, 37.91], [-2.55, 9.47, 37.91], [0.45, 7.33, 36.94], [-3.35, 5.99, 36.63], [1.95, 5.42, 35.66], [-1.84, 8.11, 35.66], [0.44, 1.61, 35.65], [-0.33, 3.87, 35.65], [-4.14, 4.86, 34.68], [-4.13, 8.89, 34.37], [-1.84, 4.09, 33.4], [-5.64, 6.77, 33.4], [-1.14, 6.76, 33.4], [1.25, 6.78, 33.4], [-3.34, 10.02, 32.43], [0.45, 3.31, 32.12], [-1.85, 8.1, 31.15], [1.98, 5.41, 31.15], [-3.37, 4.27, 31.16], [-4.12, 6.54, 31.16], [-0.3, 2.19, 30.14], [-0.32, 6.15, 29.96], [-5.64, 6.74, 28.94], [-1.79, 4.11, 28.9], [2.62, 4.02, 28.85], [-2.59, 9.39, 28.81], [0.31, 7.4, 28.02], [-3.45, 5.82, 27.63], [1.87, 5.69, 26.84], [-1.92, 7.8, 26.69], [0.33, 1.62, 26.92], [-0.21, 3.94, 26.54], [-3.93, 4.23, 25.92]], "relaxed_positions_A": [[-1.9, 8.44, 7.53], [-3.8, 4.12, 6.96], [-3.8, 5.37, 8.9], [-1.9, 6.71, 9.01], [-1.9, 8.07, 10.91], [-3.8, 9.42, 10.86], [-3.8, 5.37, 12.78], [-1.9, 6.71, 12.78], [-1.9, 8.06, 14.68], [-3.8, 4.03, 14.68], [-3.8, 5.37, 16.58], [-1.9, 6.71, 16.58], [-1.9, 8.06, 18.48], [-3.8, 9.4, 18.48], [-3.77, 5.38, 20.36], [-1.89, 6.75, 20.42], [-1.83, 8.08, 22.35], [-3.72, 9.45, 22.26], [-3.8, 5.62, 23.96], [-1.82, 6.8, 24.31], [1.9, 3.07, 7.53], [-3.8, 9.49, 6.96], [-3.8, 10.74, 8.9], [-5.7, 6.71, 9.01], [1.9, 2.7, 10.91], [0.0, 4.05, 10.86], [-3.8, 10.74, 12.78], [-5.7, 6.71, 12.78], [1.9, 2.69, 14.68], [-3.8, 9.4, 14.68], [0.0, 0.0, 16.58], [-5.7, 6.71, 16.58], [-5.7, 8.06, 18.48], [0.0, 4.03, 18.48], [-7.57, 5.4, 20.34], [-5.67, 6.73, 20.34], [1.95, 2.78, 22.19], [-0.08, 3.95, 22.26], [0.12, 0.44, 23.77], [-5.6, 6.99, 24.1], [-1.9, 3.07, 7.53], [-0.0, 4.12, 6.96], [0.0, 5.37, 8.9], [-1.9, 1.34, 9.01], [-1.9, 2.7, 10.91], [-3.8, 4.05, 10.86], [0.0, 5.37, 12.78], [1.9, 6.71, 12.78], [-1.9, 2.69, 14.68], [0.0, 4.03, 14.68], [0.0, 5.37, 16.58], [1.9, 6.71, 16.58], [-1.9, 2.69, 18.48], [-3.8, 4.03, 18.48], [-0.04, 5.36, 20.39], [1.88, 6.69, 20.4], [-1.97, 2.57, 22.38], [-3.75, 4.05, 22.26], [-0.1, 5.2, 24.18], [1.82, 6.53, 24.31], [-4.35, 8.65, 43.47], [-1.7, 4.09, 42.03], [-5.61, 6.79, 42.13], [-1.12, 6.67, 42.52], [1.29, 6.9, 42.47], [-3.37, 9.89, 41.66], [0.58, 3.28, 41.12], [-1.85, 8.05, 40.3], [2.01, 5.52, 40.26], [-3.44, 4.25, 40.15], [-4.09, 6.54, 40.07], [-0.34, 2.19, 39.18], [-0.33, 6.21, 38.94], [-5.65, 6.76, 37.94], [-1.85, 4.08, 37.94], [2.65, 4.06, 37.94], [-2.56, 9.46, 37.94], [0.44, 7.33, 36.97], [-3.36, 5.98, 36.66], [1.94, 5.41, 35.69], [-1.85, 8.1, 35.69], [0.43, 1.6, 35.69], [-0.34, 3.87, 35.69], [-4.14, 4.85, 34.72], [-4.14, 8.88, 34.41], [-1.85, 4.08, 33.44], [-5.65, 6.76, 33.43], [-1.15, 6.75, 33.44], [1.24, 6.78, 33.44], [-3.35, 10.01, 32.47], [0.44, 3.3, 32.15], [-1.85, 8.1, 31.17], [1.97, 5.41, 31.18], [-3.37, 4.27, 31.17], [-4.13, 6.53, 31.17], [-0.32, 2.18, 30.18], [-0.34, 6.14, 29.97], [-5.66, 6.74, 28.96], [-1.8, 4.11, 28.91], [2.62, 4.04, 28.87], [-2.6, 9.39, 28.81], [0.3, 7.39, 28.03], [-3.45, 5.83, 27.62], [1.88, 5.7, 26.86], [-1.92, 7.8, 26.68], [0.34, 1.64, 26.91], [-0.22, 3.95, 26.54], [-3.92, 4.23, 25.92]], "largest_force_eV_per_A": 0.019}, "run_times": ["structure search with the learned potential PET-MAD and D3 (108 atoms): 147 s on 16 vCPUs (AMD EPYC).", "r²SCAN+rVV10 potentials and edges of a bulk crystal in our DFT code, 2 runs (2 to 12 atoms): 4 to 12 s each on 16 vCPUs (AMD EPYC, Intel Xeon).", "HSE06 band edges of a bulk crystal in our DFT code, 2 runs (2 to 12 atoms): 9 to 14 s each on 16 vCPUs (AMD EPYC, Intel Xeon).", "r²SCAN+rVV10 relaxation of a slab in our DFT code, 3 runs (48 to 108 atoms): 33 to 162 s each on 16 vCPUs (AMD EPYC, Intel Xeon).", "r²SCAN+rVV10 single point of a slab in our DFT code, 3 runs (48 to 108 atoms): 30 to 98 s each on 16 vCPUs (AMD EPYC, Intel Xeon)."]}